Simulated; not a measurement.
{"series": "Single impacts of an atom at 25 eV on GaN(0001), with three Cl for every four top Ga atoms, along the normal, aimed at point 1 of an evenly scattered sequence", "what_changes": "the projectile", "about": "These values are gathered from the members' own records, and the series may have further members that aren't given here. A pair of members is compared in the methods that have both. The methods disagree on it if two put it in opposite orders, each by more than any stated margin, and it's otherwise too close to tell if one is within that margin. Signs are counted likewise. A percentage is null where the mean size is within the margin. Agreement between methods doesn't show that they're right.", "quantities": [{"quantity": "the share of its energy that the projectile takes away, in %", "methods_and_checks": ["Each value is from one trajectory of a neutral atom into a slab at rest, by Born–Oppenheimer dynamics in VASP in the functional that is named. It hasn't been checked against measurements. The periodic cells are small, which can change what leaves and the damage. Such cells were tested against much larger ones with Ar, on a learned potential. Where either cell lost an atom off its top, both lost as many in about 70%. The counts of broken bonds differed by 28% of their mean. Bonds are judged by distance."], "members": [{"member": "H", "note": "In r²SCAN: The H is reflected, and keeps 23.66 eV (94.6% of its energy). Nothing else leaves within 78 fs. No bond is left broken or new. Its own record lists a doubt.", "r²SCAN": 94.6}, {"member": "Ne", "note": "In r²SCAN: The Ne is reflected, and keeps 9.19 eV (36.8% of its energy). Nothing else leaves within 285 fs. No bond is left broken or new.", "r²SCAN": 36.8}, {"member": "Ar", "note": "In r²SCAN: The Ar is reflected, and keeps 3.51 eV (14.0% of its energy). Nothing else leaves within 458 fs. Its own record lists a doubt.", "r²SCAN": 14.0}, {"member": "Kr", "note": "In r²SCAN: The Kr is reflected, and keeps 3.71 eV (14.9% of its energy). Nothing else leaves within 392 fs. Its own record lists a doubt.", "r²SCAN": 14.9}, {"member": "Xe", "note": "In r²SCAN: The Xe is reflected, and keeps 3.14 eV (12.5% of its energy). Nothing else leaves within 522 fs. Its own record lists a doubt.", "r²SCAN": 12.5}]}, {"quantity": "the projectile's greatest depth beneath the host's highest atom, in Å", "methods_and_checks": ["Each value is from one trajectory of a neutral atom into a slab at rest, by Born–Oppenheimer dynamics in VASP in the functional that is named. It hasn't been checked against measurements."], "members": [{"member": "H", "note": "Its own record lists a doubt.", "r²SCAN": -0.62}, {"member": "Ne", "r²SCAN": -0.64}, {"member": "Ar", "note": "Its own record lists a doubt.", "r²SCAN": -1.02}, {"member": "Kr", "note": "Its own record lists a doubt.", "r²SCAN": -1.1}, {"member": "Xe", "note": "Its own record lists a doubt.", "r²SCAN": -1.1}]}, {"quantity": "the greatest kinetic energy of any of the slab's atoms, in eV", "methods_and_checks": ["Each value is from one trajectory of a neutral atom into a slab at rest, by Born–Oppenheimer dynamics in VASP in the functional that is named. It hasn't been checked against measurements."], "members": [{"member": "H", "note": "Its own record lists a doubt.", "r²SCAN": 1.21}, {"member": "Ne", "r²SCAN": 3.88}, {"member": "Ar", "note": "Its own record lists a doubt.", "r²SCAN": 6.17}, {"member": "Kr", "note": "Its own record lists a doubt.", "r²SCAN": 5.43}, {"member": "Xe", "note": "Its own record lists a doubt.", "r²SCAN": 4.91}]}, {"quantity": "the potential energy at the step with the greatest force on the projectile, in eV", "methods_and_checks": ["Single points in VASP on structures from one r²SCAN trajectory for each member, counted from the slab at rest and the projectile far away. All the methods share those structures, and what an impact leaves is partly chance, so their agreement doesn't make a jump between members a trend. No such energy has been checked against a measurement."], "members": [{"member": "H", "note": "Its own record lists a doubt.", "r²SCAN": 22.05, "r²SCAN+rVV10": 22.01, "PBEsol": 21.75, "RPBE": 22.28, "HSE06": 22.32}, {"member": "Ne", "r²SCAN": 10.25, "r²SCAN+rVV10": 10.1, "PBEsol": 9.76, "RPBE": 11.07}, {"member": "Ar", "note": "Its own record lists a doubt.", "r²SCAN": 11.16, "r²SCAN+rVV10": 10.9, "PBEsol": 10.22, "RPBE": 12.22}, {"member": "Kr", "note": "Its own record lists a doubt.", "r²SCAN": 9.8, "r²SCAN+rVV10": 9.48, "PBEsol": 8.87, "RPBE": 10.96}, {"member": "Xe", "note": "Its own record lists a doubt.", "r²SCAN": 11.08, "r²SCAN+rVV10": 10.64, "PBEsol": 9.83, "RPBE": 12.15}], "agreement": {"margin": 0.2, "all methods": {"on_each_member's_sign": {"agree": 5, "disagree": 0}, "on_each_pair's_order": {"agree": 7, "disagree": 0, "too_close_to_tell": 3}}, "r²SCAN+rVV10 against r²SCAN": {"on_each_member's_sign": {"agree": 5, "disagree": 0}, "on_each_pair's_order": {"agree": 9, "disagree": 0, "too_close_to_tell": 1}, "mean_difference": -0.242, "mean_absolute_difference_as_percent_of_the_mean_size": 1.9, "mean_absolute_difference_in_changes_between_members_as_percent_of_their_mean_size": 3.8}, "PBEsol against r²SCAN": {"on_each_member's_sign": {"agree": 5, "disagree": 0}, "on_each_pair's_order": {"agree": 8, "disagree": 0, "too_close_to_tell": 2}, "mean_difference": -0.782, "mean_absolute_difference_as_percent_of_the_mean_size": 6.1, "mean_absolute_difference_in_changes_between_members_as_percent_of_their_mean_size": 9.2}, "RPBE against r²SCAN": {"on_each_member's_sign": {"agree": 5, "disagree": 0}, "on_each_pair's_order": {"agree": 8, "disagree": 0, "too_close_to_tell": 2}, "mean_difference": 0.868, "mean_absolute_difference_as_percent_of_the_mean_size": 6.7, "mean_absolute_difference_in_changes_between_members_as_percent_of_their_mean_size": 8.3}}}]}